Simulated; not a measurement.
{"series": "Wet etching by H₃O⁺ (hydrolysis), with 3 further water molecules: SiF₃ bound to SiH₃ through a bridge", "what_changes": "the bridge", "about": "These values are gathered from the members' own records, and the series may have further members that aren't given here. A pair of members is compared in the methods that have both. The methods disagree on it if two put it in opposite orders, each by more than any stated margin, and it's otherwise too close to tell if one is within that margin. Signs are counted likewise. A percentage is null where the mean size is within the margin. Agreement between methods doesn't show that they're right.", "quantities": [{"quantity": "the free-energy barrier at 25 °C, in kJ/mol, as the largest rise from the separate reactants, their complex or an intermediate", "methods_and_checks": ["Each cluster is a free molecule, whose name gives the bond that breaks after a dash, or as atoms 1 and 2 of its SMILES, and one step's rate isn't a film's etch rate. The functionals' values are def2-TZVPD single points by PySCF 2.15.1, in SMD water unless another continuum is named, on B3LYP-D4's structures, which a learned potential proposed, and with B3LYP-D4's vibrations. Any CCSD(T) is Psi4 1.11's DLPNO, with MP2's correction to the basis limit and ωB97M-V's solvation. The separate reactants are the cluster alone, and the etchant with its waters, each at 1 mol/L but for water, which is pure. Every method's barrier is along the path whose top is the lowest found by ωB97M-V, though it may start from a minimum beside that path, and every method's highest free energy is on that same path, which needn't be the lowest by the other methods. These calculations missed their check against measurements. ωB97M-V's barriers are 13 kJ/mol (17%) off on average for molecules in water, and order 49 of 53 clearly different pairs rightly, but its differences are about as far off as the measured ones are large. Against films' etch rates it's 27 kJ/mol (30%) off for Si, Ge and their compounds, and 44 (54%) too low for metals' oxides. It orders only 24 of 35 clear pairs of films rightly, and wrongly makes nitride faster than silica in dilute HF, and Ge slower than Si in H₂O₂.", {"for": ["SiF₃–OSiH₃", "SiF₃–CH₂SiH₃"], "about": "H₃O⁺ has to stay beside the bond, and one of its own few waters attacks, so its barrier is probably higher than in a bath. "}, "Water's own path also runs in such a bath, so a barrier above water's doesn't mean that this etchant slows the step."], "members": [{"member": "SiF₃–OSiH₃", "note": "Associative.", "PBE0-D3(BJ)": 65.9, "r²SCAN-D4": 60.6, "LC-ωPBE-D3(BJ)": 69.6, "CCSD(T)": 80.5, "ωB97M-V in C-PCM": 93.6}, {"member": "SiF₃–NHSiH₃", "note": "Associative. Its record lists a doubt.", "ωB97M-V": 52.9, "PBE0-D3(BJ)": 54.7, "r²SCAN-D4": 49.0, "LC-ωPBE-D3(BJ)": 55.9, "CCSD(T)": 62.2, "ωB97M-V in C-PCM": 72.3}, {"member": "SiF₃–N(SiH₃)₂", "note": "Associative.", "ωB97M-V": 70.7, "PBE0-D3(BJ)": 66.2, "r²SCAN-D4": 58.8, "LC-ωPBE-D3(BJ)": 65.4, "CCSD(T)": 84.6, "ωB97M-V in C-PCM": 87.1}, {"member": "SiF₃–CH₂SiH₃", "note": "Associative. Its record lists a doubt.", "PBE0-D3(BJ)": 179.7, "r²SCAN-D4": 165.6, "LC-ωPBE-D3(BJ)": 180.9, "CCSD(T)": 196.1, "ωB97M-V in C-PCM": 192.8}]}, {"quantity": "the path's highest free energy above the separate reactants at 25 °C, in kJ/mol", "methods_and_checks": ["Each cluster is a free molecule, whose name gives the bond that breaks after a dash, or as atoms 1 and 2 of its SMILES, and one step's rate isn't a film's etch rate. The functionals' values are def2-TZVPD single points by PySCF 2.15.1, in SMD water unless another continuum is named, on B3LYP-D4's structures, which a learned potential proposed, and with B3LYP-D4's vibrations. Any CCSD(T) is Psi4 1.11's DLPNO, with MP2's correction to the basis limit and ωB97M-V's solvation. The separate reactants are the cluster alone, and the etchant with its waters, each at 1 mol/L but for water, which is pure. Every method's barrier is along the path whose top is the lowest found by ωB97M-V, though it may start from a minimum beside that path, and every method's highest free energy is on that same path, which needn't be the lowest by the other methods. These calculations missed their check against measurements. ωB97M-V's barriers are 13 kJ/mol (17%) off on average for molecules in water, and order 49 of 53 clearly different pairs rightly, but its differences are about as far off as the measured ones are large. Against films' etch rates it's 27 kJ/mol (30%) off for Si, Ge and their compounds, and 44 (54%) too low for metals' oxides. It orders only 24 of 35 clear pairs of films rightly, and wrongly makes nitride faster than silica in dilute HF, and Ge slower than Si in H₂O₂.", {"for": ["SiF₃–OSiH₃", "SiF₃–CH₂SiH₃"], "about": "H₃O⁺ has to stay beside the bond, and one of its own few waters attacks, so its barrier is probably higher than in a bath. "}, "Water's own path also runs in such a bath, so a barrier above water's doesn't mean that this etchant slows the step."], "members": [{"member": "SiF₃–OSiH₃", "PBE0-D3(BJ)": 65.9, "r²SCAN-D4": 60.6, "LC-ωPBE-D3(BJ)": 69.6, "CCSD(T)": 80.5, "ωB97M-V in C-PCM": 93.6}, {"member": "SiF₃–NHSiH₃", "ωB97M-V": 52.9, "PBE0-D3(BJ)": 54.7, "r²SCAN-D4": 49.0, "LC-ωPBE-D3(BJ)": 55.9, "CCSD(T)": 62.2, "ωB97M-V in C-PCM": 72.3}, {"member": "SiF₃–N(SiH₃)₂", "ωB97M-V": 70.7, "PBE0-D3(BJ)": 66.2, "r²SCAN-D4": 58.8, "LC-ωPBE-D3(BJ)": 65.4, "CCSD(T)": 84.6, "ωB97M-V in C-PCM": 87.1}, {"member": "SiF₃–CH₂SiH₃", "PBE0-D3(BJ)": 179.7, "r²SCAN-D4": 165.6, "LC-ωPBE-D3(BJ)": 180.9, "CCSD(T)": 196.1, "ωB97M-V in C-PCM": 192.8}]}]}